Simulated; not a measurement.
{"subject": "a clean grain boundary", "material": "Al3Sc (L12)", "boundary": "Σ5 (210)[001] symmetric tilt boundary", "method": "Plane-wave PAW DFT in our DFT code, at 0 K, without vibrations or spin–orbit coupling. The cell is a periodic bicrystal of 56 atoms, with two equivalent boundaries about 13 Å apart. r²SCAN relaxed its atoms (to 0.01 eV/Å, from a shaken start in place of the program's test for saddles) and its third vector, with the other two held at r²SCAN's bulk lattice. The boundary's energy is the bicrystal's excess over the perfect crystal, on the same k-points in the plane. The work of separation is the energy to part one boundary into two faces in the same repeat, so it has no plastic work and no larger reconstruction. The faces are as the cut leaves them, and may keep part of the boundary. r²SCAN relaxed the faces on a coarser mesh, and their energy is on the bicrystal's. The values in PBEsol and RPBE are single points on r²SCAN's structures, scaled evenly to each method's own bulk volume. The bicrystal's mesh has 96 k-points, a Gaussian smearing of 0.15 eV is extrapolated to none, and the smooth cutoff's middle is 450 eV in r²SCAN, 450 eV in PBEsol and 450 eV in RPBE. The search for lower electronic states was on for these energies.", "search": "Potentials only proposed the structures. 1,721 trials, many with annealing, varied the grains' slide and the boundary's number of atoms, in repeats of up to 2 coincidence cells, at the crystal's own composition. Most ran on the learned potential NEP89, and the learned potential PET-MAD ranked the best. The first two searches, which were independent, ended on the same energy. r²SCAN relaxed 4 candidates, and this is the lowest that ended soundly, or the simplest within 0.003 J/m² plus 0.7% of it. The cut is the weakest that the potential found among 29 flat and wavy ones.", "lab_check": "Our energies of conducting compounds' boundaries have no lab check, as we found no usable measurement.", "our_tests": "These are of samples from all our crystals. Of 62 boundaries searched again, about three times as long and from other seeds, 4 fell by 3 to 5% in energy and no other by over 1%. In 30, grains 1.7 times as thick changed the energy by 1.3% on average (at most 6.5%), and the excess volume by 0.03 Å (10% of its mean). Relaxing 13 again, with no symmetry and the program's own tolerances and test for saddles, left 12 within 0.5%, while one grain of the other transformed. On six, VASP's r²SCAN was within 3% of our DFT code's in the work of separation, and in the energy within 4%, or 0.003 J/m² for a twin of 0.02.", "doubts": ["Its work of separation is an upper bound, as a larger repeat or a further search may find a weaker cut."], "geometry": {"relation": "The upper grain is the lower one turned by 180° about the boundary's normal.", "disorientation_deg": 36.9, "lower_grain's_directions": {"x": "[001]", "y": "[1-20]"}, "r²SCAN_lattice_constants_A": [4.087, 4.087, 4.087], "in_series": ["symmetric tilt about [001], at 53.1° (the tilt angle, which is 0° on (100))", "symmetric tilt about [11-2], at 101.5° (the tilt angle, which is 0° on (1-10))", "the misorientation of the (310) twin, on other planes through [001], at 45.0° (the plane's inclination to (310))"]}, "boundary_energy_J_m2": {"r²SCAN": 0.9, "PBEsol": 0.964, "RPBE": 0.788}, "work_of_separation_J_m2": {"r²SCAN": 2.28, "PBEsol": 2.36, "RPBE": 1.89}, "agreement": "The methods agree on the sign of the boundary's energy, and span 20% of r²SCAN's value. The methods agree on the sign of the work of separation, and span 21% of r²SCAN's value.", "r²SCAN_form": {"about": "A bond joins unlike atoms within 3.61 Å, so any between like atoms go uncounted. An atom is disturbed if its nearest shells, of twelve or more atoms, lie, as a root mean square, over a tenth of the shortest bond from their places in either grain. A hole's radius is the distance from its middle to the nearest nucleus. Counts are for one boundary.", "excess_volume_A3_per_A2": 0.41, "repeat_in_coincidence_cells": 1, "repeat's_area_A2": 37.3, "the_boundary's_plane_is": "a glide plane", "disturbed_atoms_per_nm2": 26.8, "net_bonds_missing_per_nm2": 0.0, "bonds_cut_in_separation_per_nm2": 26.8, "shortest_distances_A": {"bicrystal": {"Al–Al": 2.56, "Al–Sc": 2.85, "Sc–Sc": 4.0}, "bulk": {"Al–Al": 2.89, "Al–Sc": 2.89, "Sc–Sc": 4.09}}, "roomiest_hole's_radius_A": {"bicrystal": 2.34, "bulk": 2.04}}, "r²SCAN_sites": {"about": "The 8 most disturbed of the boundary's unlike sites, and then the bulk's.", "columns": ["element", "height_over_the_boundary_A", "in_each_repeat", "bonds", "shortest_bond_A", "mean_bond_A", "voronoi_volume_A3"], "rows": [["Al", 1.26, 2, 4, 2.85, 2.9, 17.1], ["Sc", 0.87, 2, 13, 2.92, 3.08, 20.7], ["Al", 2.25, 2, 4, 2.88, 2.9, 17.2], ["Al", 0.22, 2, 4, 3.07, 3.19, 18.8], ["Sc", 2.98, 2, 11, 2.85, 2.89, 18.4], ["Al", 1.93, 2, 4, 2.94, 3.06, 17.5], ["Al", 2.86, 2, 4, 2.93, 3.0, 17.5], ["Al", 3.83, 2, 4, 2.88, 2.94, 16.9], ["Sc", "bulk", null, 12, 2.89, 2.89, 17.1], ["Al", "bulk", null, 4, 2.89, 2.89, 17.1]]}, "r²SCAN_other_forms": [{"repeat_in_coincidence_cells": 1, "boundary_energy_J_m2": 0.901, "excess_volume_A3_per_A2": 0.38}, {"repeat_in_coincidence_cells": 2, "boundary_energy_J_m2": 1.014, "excess_volume_A3_per_A2": 0.39}], "r²SCAN_structure": {"about": "The relaxed bicrystal, in Cartesian Å. One boundary lies at z = 13.21, and the other at about 0.", "cell": [[4.087, 0.0, 0.0], [0.0, 9.138, 0.0], [0.0, 0.0, 26.415]], "atoms": ["Al 2.04 1.54 0.22", "Sc 0.00 8.48 0.87", "Al 2.04 4.02 1.26", "Al 0.00 2.27 1.93", "Al 2.04 6.92 2.25", "Al 2.04 0.46 2.86", "Sc 0.00 5.02 2.98", "Al 0.00 7.79 3.83", "Al 2.04 3.20 3.88", "Sc 0.00 1.39 4.74", "Al 2.04 5.93 4.81", "Al 2.04 8.68 5.65", "Al 0.00 4.11 5.71", "Al 2.04 2.28 6.60", "Sc 0.00 6.85 6.60", "Al 0.00 0.46 7.50", "Al 2.04 5.02 7.56", "Al 2.04 7.78 8.39", "Sc 0.00 3.18 8.46", "Al 2.04 1.37 9.32", "Al 0.00 5.91 9.38", "Sc 0.00 8.68 10.23", "Al 2.04 4.11 10.35", "Al 2.04 6.79 10.95", "Al 0.00 2.30 11.28", "Al 2.04 0.55 11.95", "Sc 0.00 5.23 12.34", "Al 2.04 3.03 12.99", "Al 2.04 7.60 13.42", "Sc 0.00 0.66 14.08", "Al 2.04 5.12 14.47", "Al 0.00 6.87 15.14", "Al 2.04 2.22 15.46", "Al 2.04 8.68 16.07", "Sc 0.00 4.11 16.18", "Al 0.00 1.35 17.04", "Al 2.04 5.94 17.09", "Sc 0.00 7.75 17.95", "Al 2.04 3.21 18.02", "Al 2.04 0.45 18.85", "Al 0.00 5.03 18.92", "Al 2.04 6.85 19.81", "Sc 0.00 2.28 19.81", "Al 0.00 8.68 20.71", "Al 2.04 4.12 20.77", "Al 2.04 1.36 21.60", "Sc 0.00 5.95 21.67", "Al 2.04 7.77 22.53", "Al 0.00 3.22 22.59", "Sc 0.00 0.46 23.44", "Al 2.04 5.03 23.55", "Al 2.04 2.35 24.16", "Al 0.00 6.84 24.49", "Al 2.04 8.59 25.15", "Sc 0.00 3.91 25.54", "Al 2.04 6.11 26.20"]}, "run_times": ["search for the boundary's low forms, on the learned potential NEP89 (in LAMMPS) and the learned potential PET-MAD, 2 runs: 464 to 526 s each on 16 vCPUs (AMD EPYC).", "r²SCAN relaxation of the bulk, in our DFT code (4 atoms): 14 s on 16 vCPUs (AMD EPYC).", "r²SCAN relaxation of one form of the boundary, with single points of it and of the perfect crystal, in our DFT code, 4 runs (56 to 112 atoms): 59 to 237 s each on 16 vCPUs (AMD EPYC).", "choice of the supercell (168 atoms): 1 s on 16 vCPUs (AMD EPYC).", "r²SCAN relaxation of the boundary's supercell, in our DFT code, 2 runs (168 atoms): 29 to 65 s each on 16 vCPUs (AMD EPYC).", "search for the weakest cut, on the learned potential PET-MAD (56 atoms): 41 s on 16 vCPUs (AMD EPYC).", "r²SCAN relaxation and single point of the cleaved cell, in our DFT code (56 atoms): 162 s on 16 vCPUs (AMD EPYC).", "r²SCAN single points of the bicrystal and the perfect crystal, in our DFT code, 2 runs (56 atoms): 173 to 185 s each on 16 vCPUs (AMD EPYC).", "PBEsol relaxation of the bulk, in our DFT code (4 atoms): 10 s on 16 vCPUs (AMD EPYC).", "PBEsol single points of the bicrystal and the perfect crystal, in our DFT code (56 atoms): 67 s on 16 vCPUs (AMD EPYC).", "PBEsol single point of the cleaved cell, in our DFT code (56 atoms): 73 s on 16 vCPUs (AMD EPYC).", "RPBE relaxation of the bulk, in our DFT code (4 atoms): 14 s on 16 vCPUs (AMD EPYC).", "RPBE single points of the bicrystal and the perfect crystal, in our DFT code (56 atoms): 76 s on 16 vCPUs (AMD EPYC).", "RPBE single point of the cleaved cell, in our DFT code (56 atoms): 93 s on 16 vCPUs (AMD EPYC).", "r²SCAN single points of the bicrystal and the perfect crystal, in our DFT code (112 atoms): 202 s on 32 vCPUs (AMD EPYC)."]}